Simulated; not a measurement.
{"subject": "a clean grain boundary", "material": "RuAl (CsCl type)", "boundary": "Σ31 (7-32)[11-2] symmetric tilt boundary", "method": "Plane-wave PAW DFT in our DFT code, at 0 K, without vibrations or spin–orbit coupling. The cell is a periodic bicrystal of 128 atoms, with two equivalent boundaries about 12 Å apart. r²SCAN relaxed its atoms (to 0.01 eV/Å, from a shaken start in place of the program's test for saddles) and its third vector, with the other two held at r²SCAN's bulk lattice. The boundary's energy is the bicrystal's excess over the perfect crystal, on the same k-points in the plane. The work of separation is the energy to part one boundary into two faces in the same repeat, so it has no plastic work and no larger reconstruction. The faces are as the cut leaves them, and may keep part of the boundary. r²SCAN relaxed the faces on a coarser mesh, and their energy is on the bicrystal's. The values in PBEsol and RPBE are single points on r²SCAN's structures, scaled evenly to each method's own bulk volume. The bicrystal's mesh has 48 k-points, a Gaussian smearing of 0.15 eV is extrapolated to none, and the smooth cutoff's middle is 450 eV in r²SCAN, 450 eV in PBEsol and 450 eV in RPBE. The search for lower electronic states was on for these energies.", "search": "Potentials only proposed the structures. 390 trials, many with annealing, varied the grains' slide and the boundary's number of atoms, in one coincidence cell alone, at the crystal's own composition. Most ran on the learned potential NEP89, and the learned potential PET-MAD ranked the best. The first two searches, which were independent, ended on the same energy. r²SCAN relaxed 4 candidates, and this is the lowest that ended soundly, or the simplest within 0.003 J/m² plus 0.7% of it. The cut is the weakest that the potential found among 121 flat and wavy ones, with the two weakest compared in r²SCAN.", "lab_check": "Our energies of conducting compounds' boundaries have no lab check, as we found no usable measurement.", "our_tests": "These are of samples from all our crystals. Of 62 boundaries searched again, about three times as long and from other seeds, 4 fell by 3 to 5% in energy and no other by over 1%. In 30, grains 1.7 times as thick changed the energy by 1.3% on average (at most 6.5%), and the excess volume by 0.03 Å (10% of its mean). Relaxing 13 again, with no symmetry and the program's own tolerances and test for saddles, left 12 within 0.5%, while one grain of the other transformed. On six, VASP's r²SCAN was within 3% of our DFT code's in the work of separation, and in the energy within 4%, or 0.003 J/m² for a twin of 0.02.", "doubts": ["Its work of separation is an upper bound, as a larger repeat or a further search may find a weaker cut."], "geometry": {"relation": "The upper grain is the lower one turned by 180° about the boundary's normal.", "disorientation_deg": 52.2, "lower_grain's_directions": {"x": "[11-2]", "y": "[285]"}, "r²SCAN_lattice_constants_A": [2.983, 2.983, 2.983], "in_series": ["symmetric tilt about [11-2], at 52.2° (the tilt angle, which is 0° on (1-10))"]}, "boundary_energy_J_m2": {"r²SCAN": 1.788, "PBEsol": 1.749, "RPBE": 1.572}, "work_of_separation_J_m2": {"r²SCAN": 3.67, "PBEsol": 4.07, "RPBE": 3.2}, "agreement": "The methods agree on the sign of the boundary's energy, and span 12% of r²SCAN's value. The methods agree on the sign of the work of separation, and span 24% of r²SCAN's value.", "r²SCAN_form": {"about": "A bond joins unlike atoms within 3.23 Å, so any between like atoms go uncounted. An atom is disturbed if its nearest shells, of twelve or more atoms, lie, as a root mean square, over a tenth of the shortest bond from their places in either grain. A hole's radius is the distance from its middle to the nearest nucleus. Counts are for one boundary.", "excess_volume_A3_per_A2": 0.31, "repeat_in_coincidence_cells": 1, "repeat's_area_A2": 70.1, "the_boundary's_plane_is": "a mirror", "disturbed_atoms_per_nm2": 34.3, "net_bonds_missing_per_nm2": 11.4, "bonds_cut_in_separation_per_nm2": 28.5, "shortest_distances_A": {"bicrystal": {"Al–Al": 2.47, "Al–Ru": 2.37, "Ru–Ru": 2.29}, "bulk": {"Al–Al": 2.98, "Al–Ru": 2.58, "Ru–Ru": 2.98}}, "roomiest_hole's_radius_A": {"bicrystal": 2.2, "bulk": 1.67}}, "r²SCAN_sites": {"about": "The 12 most disturbed of the boundary's unlike sites, and then the bulk's.", "columns": ["element", "height_over_the_boundary_A", "in_each_repeat", "bonds", "shortest_bond_A", "mean_bond_A", "voronoi_volume_A3"], "rows": [["Al", 0.0, 1, 7, 2.44, 2.53, 13.4], ["Ru", 0.0, 1, 7, 2.52, 2.59, 13.7], ["Al", 0.0, 1, 9, 2.55, 2.81, 16.2], ["Ru", 0.0, 1, 8, 2.53, 2.62, 14.1], ["Ru", 0.0, 1, 9, 2.63, 2.81, 16.4], ["Al", 0.0, 1, 8, 2.6, 2.64, 14.4], ["Al", 1.24, 2, 6, 2.37, 2.56, 13.5], ["Ru", 1.15, 2, 6, 2.53, 2.64, 13.7], ["Ru", 1.48, 2, 7, 2.54, 2.64, 14.9], ["Al", 1.51, 2, 7, 2.55, 2.63, 15.0], ["Al", 1.35, 2, 7, 2.46, 2.57, 13.7], ["Ru", 1.29, 2, 7, 2.51, 2.57, 13.6], ["Ru", "bulk", null, 8, 2.58, 2.58, 13.3], ["Al", "bulk", null, 8, 2.58, 2.58, 13.3]]}, "r²SCAN_other_forms": [{"repeat_in_coincidence_cells": 1, "boundary_energy_J_m2": 1.794, "excess_volume_A3_per_A2": 0.27}], "r²SCAN_structure": {"about": "The relaxed bicrystal, in Cartesian Å. One boundary lies at z = 12.43, and the other at about 0.", "cell": [[7.307, 0.0, 0.0], [2.436, 9.589, 0.0], [0.0, 0.0, 24.865]], "atoms": ["Al 3.63 2.79 0.00", "Al 2.52 6.79 0.00", "Al 6.10 1.27 0.00", "Ru 5.01 7.61 0.00", "Ru 1.22 1.99 0.00", "Ru 7.34 6.02 0.00", "Ru 6.06 3.65 1.15", "Al 7.33 8.40 1.24", "Ru 2.47 9.09 1.29", "Al 1.32 4.26 1.35", "Ru 3.77 5.05 1.48", "Al 2.46 0.26 1.51", "Ru 4.87 1.19 2.10", "Al 6.03 6.01 2.15", "Ru 8.59 6.61 2.38", "Al 7.39 1.81 2.45", "Ru 2.52 2.57 2.68", "Al 3.69 7.38 2.72", "Ru 6.05 8.26 3.23", "Al 4.81 3.45 3.34", "Ru 7.32 4.18 3.53", "Al 8.55 8.98 3.59", "Al 2.48 4.91 3.89", "Ru 1.26 0.13 3.91", "Ru 4.86 5.76 4.34", "Al 3.65 0.97 4.38", "Al 7.33 6.50 4.67", "Ru 6.12 1.70 4.69", "Al 1.24 2.46 5.04", "Ru 2.44 7.26 5.07", "Ru 3.62 3.26 5.50", "Al 4.85 8.06 5.50", "Ru 7.32 8.80 5.82", "Al 6.10 4.01 5.82", "Al 0.00 0.00 6.22", "Ru 1.22 4.79 6.22", "Al 3.65 5.58 6.61", "Ru 2.43 0.79 6.61", "Al 4.89 1.53 6.93", "Ru 6.12 6.32 6.93", "Ru 7.30 2.33 7.37", "Al 8.51 7.12 7.39", "Ru 3.62 7.88 7.74", "Al 2.41 3.09 7.76", "Al 6.09 8.62 8.05", "Ru 4.88 3.83 8.09", "Ru 8.49 9.46 8.52", "Al 7.27 4.67 8.54", "Al 1.19 0.61 8.84", "Ru 2.43 5.41 8.90", "Al 4.93 6.14 9.09", "Ru 3.69 1.33 9.20", "Al 6.05 2.21 9.72", "Ru 7.23 7.02 9.75", "Al 2.35 7.78 9.99", "Ru 1.15 2.98 10.05", "Al 3.71 3.58 10.28", "Ru 4.87 8.39 10.33", "Al 7.28 9.33 10.92", "Ru 5.97 4.54 10.95", "Al 8.42 5.33 11.09", "Ru 7.27 0.50 11.15", "Al 2.42 1.19 11.20", "Ru 3.68 5.94 11.29", "Al 6.11 6.80 12.43", "Al 7.22 2.80 12.43", "Al 3.65 8.32 12.43", "Ru 4.73 1.98 12.43", "Ru 8.53 7.60 12.43", "Ru 2.40 3.57 12.43", "Ru 3.68 5.94 13.58", "Al 2.42 1.19 13.67", "Ru 7.27 0.50 13.72", "Al 8.42 5.33 13.78", "Ru 5.97 4.54 13.91", "Al 7.28 9.33 13.94", "Ru 4.87 8.39 14.54", "Al 3.71 3.58 14.58", "Ru 1.15 2.98 14.81", "Al 2.35 7.78 14.88", "Ru 7.23 7.02 15.12", "Al 6.05 2.21 15.15", "Ru 3.69 1.33 15.67", "Al 4.93 6.14 15.77", "Ru 2.43 5.41 15.97", "Al 1.19 0.61 16.02", "Al 7.27 4.67 16.32", "Ru 8.49 9.46 16.35", "Ru 4.88 3.83 16.77", "Al 6.09 8.62 16.81", "Al 2.41 3.09 17.10", "Ru 3.62 7.88 17.13", "Al 8.51 7.12 17.47", "Ru 7.30 2.33 17.50", "Ru 6.12 6.32 17.93", "Al 4.89 1.53 17.93", "Ru 2.43 0.79 18.26", "Al 3.65 5.58 18.26", "Al 0.00 0.00 18.65", "Ru 1.22 4.79 18.65", "Al 6.10 4.01 19.04", "Ru 7.32 8.80 19.04", "Al 4.85 8.06 19.36", "Ru 3.62 3.26 19.37", "Ru 2.44 7.26 19.80", "Al 1.24 2.46 19.83", "Ru 6.12 1.70 20.17", "Al 7.33 6.50 20.19", "Al 3.65 0.97 20.48", "Ru 4.86 5.76 20.53", "Ru 1.26 0.13 20.95", "Al 2.48 4.91 20.97", "Al 8.55 8.98 21.27", "Ru 7.32 4.18 21.33", "Al 4.81 3.45 21.53", "Ru 6.05 8.26 21.63", "Al 3.69 7.38 22.15", "Ru 2.52 2.57 22.18", "Al 7.39 1.81 22.42", "Ru 8.59 6.61 22.49", "Al 6.03 6.01 22.72", "Ru 4.87 1.19 22.76", "Al 2.46 0.26 23.36", "Ru 3.77 5.05 23.38", "Al 1.32 4.26 23.52", "Ru 2.47 9.09 23.58", "Al 7.33 8.40 23.63", "Ru 6.06 3.65 23.72"]}, "notes_on_the_results": {"doubts": ["In r²SCAN, PBEsol and RPBE the cleaved cell is spin-polarised."]}, "run_times": ["search for the boundary's low forms, on the learned potential NEP89 (in LAMMPS) and the learned potential PET-MAD, 2 runs: 592 to 637 s each on 16 vCPUs (AMD EPYC).", "r²SCAN relaxation of the bulk, in our DFT code (2 atoms): 21 s on 16 vCPUs (AMD EPYC).", "r²SCAN relaxation of one form of the boundary, with single points of it and of the perfect crystal, in our DFT code, 4 runs (128 atoms): 540 to 652 s each on 16 vCPUs (AMD EPYC, Intel Xeon).", "r²SCAN single points of the bicrystal and the perfect crystal, in our DFT code, 2 runs (128 atoms): 861 to 1,191 s each on 32 vCPUs (AMD EPYC, Intel Xeon).", "search for the weakest cut, on the learned potential PET-MAD (128 atoms): 163 s on 16 vCPUs (AMD EPYC).", "r²SCAN relaxation and single point of the cleaved cell, in our DFT code, 2 runs (128 atoms): 4,083 to 9,266 s each on 32 vCPUs (AMD EPYC).", "PBEsol relaxation of the bulk, in our DFT code (2 atoms): 11 s on 16 vCPUs (AMD EPYC).", "PBEsol single points of the bicrystal and the perfect crystal, in our DFT code (128 atoms): 334 s on 16 vCPUs (AMD EPYC).", "PBEsol single point of the cleaved cell, in our DFT code (128 atoms): 684 s on 32 vCPUs (AMD EPYC).", "RPBE relaxation of the bulk, in our DFT code (2 atoms): 16 s on 16 vCPUs (AMD EPYC).", "RPBE single points of the bicrystal and the perfect crystal, in our DFT code (128 atoms): 285 s on 16 vCPUs (AMD EPYC).", "RPBE single point of the cleaved cell, in our DFT code (128 atoms): 1,439 s on 32 vCPUs (Intel Xeon)."]}